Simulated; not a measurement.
{"material": "R-3c TeO₃(10-11) on P4₂/mnm MgTa₂O₆(100)", "family": "junctions of semiconductors and insulators", "design": {"substrate": "MgTa2O6", "film": "TeO3", "fit": 1}, "method": "One abrupt interface between two stoichiometric slabs in vacuum, at 0 K, with the film strained to the substrate. Indices are on the axes of each space group's standard setting. Each crystal was relaxed beforehand in r²SCAN+rVV10 in VASP. The learned potential PET-MAD ranked its faces and endings, and with D3 chose the arrangement, and but for magnetic metals and some other magnets set the film's thinning and inner displacements and each slab's far face, which DFT holds as they are. r²SCAN+rVV10 in our DFT code (PAW, 480 eV, dipole correction) relaxed up to 6 Å on each side of the interface, and the same atoms of each slab alone, for up to three pairs of endings. The values are those of the pair with the highest work of separation less the cost of its two cuts, which is the potential's less what the bare slabs gain in DFT. Band edges are those of the unstrained bulk crystals in HSE06, plus any spin–orbit shift from r²SCAN in VASP, lined up by the atoms' potentials in each slab's middle, and followed to the interface along any field there.", "check_against_measurements": {"summary": "The valence offsets were compared with published measurements on 103 pairs, whatever face was measured, and the conduction offsets on 40, many of them derived from measured gaps. They were 0.91 and 0.93 eV off (root mean square). Half of the valence offsets were within 0.38 eV, but 19 missed by over 1 eV, and the worst by 3.9 eV. Sorted afterwards, those with a face that is said to be made neutral by a partly filled plane, or with a warning of a field, did no better than predicting no change, and those with a gap of over 6 eV were about 1.2 eV off. The work and the dipole are unchecked. About a fifth of the library was added after this comparison: most of its magnets, ordered alloys and semimetals, every crystal of over 24 atoms, and those with Pr, Nd or a noble gas.", "properties": {"valence offset": {"bar": "missed, with a mean error in a change of 0.92 eV, against a bar of 0.35 and 1.76 for predicting no change", "least_change_taken_as_resolved": "0.95 eV"}, "conduction offset": {"bar": "missed, with a mean error in a change of 0.70 eV, against a bar of 0.35 and 1.42 for predicting no change", "least_change_taken_as_resolved": "0.95 eV"}}}, "known_limit": "Our DFT code often warns that a k-mesh, which is shifted off Γ, lacks the crystal's symmetry. For 107 bulk crystals with that warning, the HSE06 gaps were within 0.1 eV of VASP's. Its effect on the slabs is untested.", "warnings": ["Nothing tests how far the two crystals would react in time, or whether this interface could be grown. Other faces, endings or oxygen contents can give very different values."], "caution": "Some of these results are doubtful; see the notes after them.", "substrate": {"formula": "MgTa2O6", "space_group": "P4_2/mnm", "lattice_lengths_A": [4.706, 4.706, 9.176], "face": "(100)", "cells_in_the_ending": 1, "outer_planes_before_relaxing": "O₃, MgTa₂ at 1.0 Å, O₃ at 1.9 Å, O₃ at 2.4 Å", "on_the_relaxed_bare_face": "each element's outermost atom lies at a depth of 0.0 Å for O, 1.0 Å for Mg and 1.1 Å for Ta", "hse06_gap_eV": 4.44, "r2scan_rvv10_gap_without_spin_orbit_coupling_eV": 3.41, "spin_orbit_coupling_included": true, "bare_ionisation_energy_eV": 9.03, "bare_electron_affinity_eV": 4.58}, "film": {"formula": "TeO3", "space_group": "R-3c", "lattice_lengths_A": [4.883, 4.883, 13.041], "face": "(10-11)", "cells_in_the_ending": 2, "outer_planes_before_relaxing": "O, O₂ at 0.6 Å, Te₂ at 1.0 Å, O₂ at 1.4 Å", "on_the_relaxed_bare_face": "each element's outermost atom lies at a depth of 0.0 Å for O and 1.3 Å for Te", "note": "The lattice lengths are the unstrained crystal's, and the bare levels the strained film's.", "hse06_gap_eV": 3.15, "r2scan_rvv10_gap_without_spin_orbit_coupling_eV": 2.13, "spin_orbit_coupling_included": true, "bare_ionisation_energy_eV": 10.92, "bare_electron_affinity_eV": 7.77}, "fit": "2 cells of TeO₃(10-11) on 1 of MgTa₂O₆(100), with [1-210] along [010], in 43.2 Å² and 144 atoms; the film is strained by +0.4% and −3.6% in the plane and +1.2% along its normal", "values": {"valence_offset_eV": -0.3, "conduction_offset_eV": -1.59, "work_of_separation_J_per_m2": 2.37, "shortest_distance_across_A": 1.89, "interface_dipole_eV": 1.59, "alignment": "staggered (type II), with the lower conduction edge in TeO₃ and the higher valence edge in MgTa₂O₆"}, "standard_errors": {"valence_offset_eV": 0.05, "conduction_offset_eV": 0.05, "interface_dipole_eV": 0.05}, "definitions": {"valence_offset_eV": "The film's valence edge less the substrate's.", "conduction_offset_eV": "The film's conduction edge less the substrate's.", "work_of_separation_J_per_m2": "The energy to part the interface into two relaxed slabs, with the film still strained.", "shortest_distance_across_A": "The shortest distance between an atom of the substrate and one of the film.", "interface_dipole_eV": "How far joining raises the film's levels against the substrate's, from where a common vacuum level puts them.", "standard_errors": "Rough allowances for tied endings, a field in a slab, charge in r²SCAN's bands or a semimetal's gap on the k-mesh. They aren't statistical, and leave out the method's own error."}, "search": ["the learned potential PET-MAD, with D3's dispersion, relaxed 32 placings, and has a work of separation of 2.32 J/m² for this one", "MgTa₂O₆ ends, before relaxing and in one cell of its face, in O₃, MgTa₂ at 1.0 Å, O₃ at 1.9 Å, O₃ at 2.4 Å", "TeO₃(10-11) is made neutral by a partly filled outer plane, and ends, before relaxing and in 2 cells of its face, in O, O₂ at 0.6 Å, Te₂ at 1.0 Å, O₂ at 1.4 Å"], "other_endings": [], "bonding": "shortest distance across 1.89 Å (O–Ta, the film's atom first); contacts within 1.17 times their covalent radii and 0.7 Å of both atoms' shortest: O–Ta 4.6 per nm² at 1.89–2.07 Å, Te–O 6.9 per nm² at 1.89–2.04 Å, O–Mg 4.6 per nm² at 1.97–2.20 Å", "structure": {"cell_A": [[4.706, 0.0, 0.0], [0.0, 9.176, 0.0], [0.0, 0.0, 51.2]], "symbols": "O O O Mg Ta Ta O O O O O O Mg Ta Ta O O O O O O Mg Ta Ta O O O O O O Mg Ta Ta O O O O O O Mg Ta Ta O O O O O O Mg Ta Ta O O O O O O Mg Ta Ta O O O O O O Mg Ta Ta O O O O O O Te Te O O O O O O Te Te O O O O O O Te Te O O O O O O Te Te O O O O O O Te Te O O O O O O Te Te O O O O O O Te Te O O O O O O Te Te O O O O O O Te Te O O O", "substrate_atoms": 72, "positions_from_the_learned_potential_A": [[2.82, 6.27, 6.76], [2.83, 2.91, 6.76], [3.13, 9.18, 6.89], [2.35, 4.59, 7.73], [2.46, 1.53, 7.86], [2.46, 7.65, 7.86], [1.21, 9.17, 8.48], [1.24, 2.95, 8.72], [1.24, 6.23, 8.72], [3.69, 7.59, 9.27], [3.69, 1.59, 9.27], [3.74, 4.59, 9.31], [0.04, 9.17, 10.15], [0.01, 6.11, 10.18], [0.01, 3.07, 10.18], [0.9, 4.59, 11.07], [0.94, 1.61, 11.11], [0.94, 7.57, 11.12], [3.28, 6.2, 11.59], [3.28, 2.98, 11.59], [3.24, 0.0, 11.64], [2.35, 4.59, 12.53], [2.35, 1.54, 12.53], [2.35, 7.64, 12.53], [1.46, 0.0, 13.43], [1.4, 2.98, 13.48], [1.4, 6.19, 13.48], [3.76, 7.57, 13.94], [3.76, 1.6, 13.94], [3.81, 4.59, 13.99], [0.0, 0.0, 14.89], [0.0, 6.13, 14.89], [0.0, 3.05, 14.89], [0.9, 4.59, 15.78], [0.95, 1.6, 15.84], [0.95, 7.57, 15.84], [3.3, 6.19, 16.29], [3.3, 2.98, 16.29], [3.25, 0.0, 16.34], [2.35, 4.59, 17.24], [2.35, 1.54, 17.24], [2.35, 7.64, 17.24], [1.46, 0.0, 18.14], [1.4, 2.98, 18.19], [1.4, 6.19, 18.19], [3.76, 7.57, 18.64], [3.76, 1.6, 18.64], [3.81, 4.59, 18.7], [0.0, 0.0, 19.59], [0.0, 6.13, 19.59], [0.0, 3.05, 19.59], [0.9, 4.61, 20.47], [0.93, 1.65, 20.57], [0.97, 7.59, 20.52], [3.36, 6.22, 21.01], [3.27, 2.99, 20.96], [3.22, 0.06, 20.99], [2.36, 4.6, 21.89], [2.35, 1.63, 22.05], [2.37, 7.77, 21.87], [1.51, 0.0, 22.89], [1.45, 3.04, 22.96], [1.55, 6.21, 22.9], [3.9, 7.75, 23.19], [3.8, 1.64, 23.33], [3.89, 4.46, 23.24], [0.09, 9.07, 24.64], [4.57, 6.13, 23.88], [4.68, 3.0, 24.45], [0.59, 4.65, 25.38], [1.11, 1.63, 25.19], [3.25, 6.18, 25.32], [4.18, 3.5, 44.44], [3.37, 0.85, 44.14], [4.69, 4.66, 44.19], [4.51, 1.81, 43.12], [2.32, 6.29, 43.06], [1.48, 2.78, 42.72], [3.86, 7.34, 42.79], [0.65, 0.28, 42.23], [3.0, 4.81, 42.14], [3.8, 2.39, 41.44], [1.47, 6.98, 41.52], [4.62, 8.06, 41.09], [2.21, 3.4, 41.03], [3.06, 9.08, 40.71], [0.7, 4.49, 40.68], [1.47, 1.94, 40.06], [3.88, 6.58, 40.12], [0.72, 8.66, 39.48], [3.04, 4.09, 39.46], [2.27, 0.52, 39.02], [4.61, 5.13, 39.02], [3.8, 1.58, 38.64], [1.45, 6.17, 38.64], [2.96, 8.26, 38.01], [0.61, 3.67, 38.01], [1.44, 1.16, 37.42], [3.8, 5.74, 37.42], [2.27, 6.79, 36.99], [4.62, 2.2, 36.99], [0.74, 7.83, 36.55], [3.1, 3.24, 36.55], [3.93, 0.73, 35.97], [1.57, 5.31, 35.97], [3.1, 7.38, 35.38], [0.75, 2.79, 35.38], [4.62, 8.43, 34.95], [2.27, 3.84, 34.95], [1.44, 0.29, 34.52], [3.8, 4.88, 34.52], [0.61, 6.95, 33.94], [2.96, 2.36, 33.94], [3.8, 9.02, 33.35], [1.44, 4.43, 33.35], [4.62, 5.48, 32.92], [2.27, 0.89, 32.92], [3.1, 6.52, 32.48], [0.74, 1.93, 32.48], [1.57, 8.59, 31.9], [3.93, 4.0, 31.9], [0.74, 6.11, 31.28], [3.08, 1.52, 31.28], [2.29, 7.14, 30.85], [4.63, 2.55, 30.87], [3.83, 8.21, 30.43], [1.46, 3.63, 30.41], [3.01, 5.69, 29.81], [0.71, 1.12, 29.84], [1.49, 7.81, 29.23], [3.85, 3.22, 29.24], [2.28, 4.21, 28.79], [4.66, 8.86, 28.82], [0.86, 5.41, 28.21], [3.19, 0.82, 28.36], [3.86, 7.42, 27.79], [1.54, 2.78, 27.69], [3.21, 4.75, 27.25], [0.84, 0.19, 27.19], [4.53, 6.0, 26.72], [2.36, 1.3, 26.67], [0.78, 7.15, 25.43], [3.44, 2.67, 25.82], [3.13, 9.16, 25.67]], "relaxed_positions_A": [[2.82, 6.27, 6.76], [2.83, 2.91, 6.76], [3.13, 9.18, 6.89], [2.35, 4.59, 7.73], [2.46, 1.53, 7.86], [2.46, 7.65, 7.86], [1.21, 9.17, 8.48], [1.24, 2.95, 8.72], [1.24, 6.23, 8.72], [3.69, 7.59, 9.27], [3.69, 1.59, 9.27], [3.74, 4.59, 9.31], [0.04, 9.17, 10.15], [0.01, 6.11, 10.18], [0.01, 3.07, 10.18], [0.9, 4.59, 11.07], [0.94, 1.61, 11.11], [0.94, 7.57, 11.12], [3.28, 6.2, 11.59], [3.28, 2.98, 11.59], [3.24, 0.0, 11.64], [2.35, 4.59, 12.53], [2.35, 1.54, 12.53], [2.35, 7.64, 12.53], [1.46, 0.0, 13.43], [1.4, 2.98, 13.48], [1.4, 6.19, 13.48], [3.76, 7.57, 13.94], [3.76, 1.6, 13.94], [3.81, 4.59, 13.99], [0.0, 0.0, 14.89], [0.0, 6.13, 14.89], [0.0, 3.05, 14.89], [0.9, 4.59, 15.78], [0.95, 1.6, 15.84], [0.95, 7.57, 15.84], [3.3, 6.19, 16.29], [3.3, 2.98, 16.29], [3.25, 0.0, 16.34], [2.35, 4.59, 17.24], [2.35, 1.54, 17.24], [2.35, 7.64, 17.24], [1.46, 0.0, 18.14], [1.4, 2.98, 18.19], [1.4, 6.19, 18.19], [3.76, 7.57, 18.64], [3.76, 1.6, 18.64], [3.81, 4.59, 18.7], [0.0, 0.0, 19.59], [0.0, 6.13, 19.59], [0.0, 3.05, 19.59], [0.9, 4.61, 20.49], [0.93, 1.64, 20.59], [0.96, 7.59, 20.53], [3.36, 6.22, 21.04], [3.28, 2.99, 20.97], [3.22, 0.06, 21.0], [2.36, 4.6, 21.9], [2.34, 1.63, 22.05], [2.36, 7.77, 21.88], [1.5, 0.01, 22.89], [1.45, 3.04, 22.98], [1.55, 6.22, 22.93], [3.89, 7.76, 23.21], [3.8, 1.64, 23.35], [3.89, 4.46, 23.26], [0.09, 9.08, 24.63], [4.56, 6.14, 23.88], [4.68, 3.0, 24.44], [0.6, 4.64, 25.4], [1.12, 1.63, 25.2], [3.26, 6.17, 25.34], [4.2, 3.5, 44.42], [3.39, 0.85, 44.11], [4.71, 4.66, 44.16], [4.53, 1.81, 43.09], [2.34, 6.29, 43.03], [1.5, 2.78, 42.69], [3.88, 7.34, 42.76], [0.67, 0.28, 42.2], [3.02, 4.81, 42.11], [3.82, 2.39, 41.42], [1.49, 6.98, 41.49], [4.64, 8.06, 41.07], [2.23, 3.4, 41.0], [3.08, 9.08, 40.68], [0.72, 4.49, 40.66], [1.49, 1.94, 40.03], [3.9, 6.58, 40.09], [0.74, 8.66, 39.45], [3.06, 4.09, 39.43], [2.29, 0.52, 38.99], [4.62, 5.13, 39.0], [3.82, 1.58, 38.61], [1.47, 6.17, 38.61], [2.98, 8.26, 37.98], [0.63, 3.67, 37.98], [1.46, 1.16, 37.39], [3.81, 5.74, 37.39], [2.29, 6.79, 36.96], [4.64, 2.2, 36.96], [0.76, 7.83, 36.53], [3.12, 3.24, 36.53], [3.95, 0.73, 35.94], [1.59, 5.31, 35.94], [3.12, 7.38, 35.35], [0.77, 2.79, 35.35], [4.64, 8.43, 34.92], [2.29, 3.84, 34.92], [1.46, 0.29, 34.49], [3.82, 4.88, 34.49], [0.63, 6.95, 33.91], [2.98, 2.36, 33.91], [3.81, 9.02, 33.32], [1.46, 4.43, 33.32], [4.64, 5.48, 32.89], [2.29, 0.89, 32.89], [3.12, 6.52, 32.46], [0.76, 1.93, 32.46], [1.59, 8.59, 31.87], [3.95, 4.0, 31.87], [0.76, 6.12, 31.28], [3.11, 1.53, 31.28], [2.3, 7.14, 30.83], [4.64, 2.55, 30.85], [3.84, 8.19, 30.4], [1.46, 3.62, 30.38], [3.0, 5.68, 29.81], [0.69, 1.12, 29.84], [1.49, 7.81, 29.24], [3.85, 3.21, 29.25], [2.29, 4.21, 28.78], [4.67, 8.86, 28.8], [0.91, 5.41, 28.18], [3.21, 0.81, 28.35], [3.9, 7.4, 27.8], [1.57, 2.77, 27.69], [3.27, 4.73, 27.28], [0.87, 0.2, 27.21], [4.55, 5.99, 26.71], [2.37, 1.3, 26.67], [0.78, 7.15, 25.44], [3.47, 2.66, 25.85], [3.14, 9.16, 25.68]], "largest_force_eV_per_A": 0.038}, "notes_on_the_results": {"warnings": ["The slab of TeO₃ carries a field, by which its levels are put 0.33 eV higher at the interface than in its middle. The values are less sure for that.", "Alone, the slab of TeO₃ has states deep in its gap, as a face that isn't fully reconstructed does. Its bare levels, the dipole and the work may therefore be far from a real surface's, and so may the line-up where the crystals hardly bond.", "The joined cell has next to no gap in r²SCAN, so the offsets depend on how the states there are filled.", "The joined cell has rearranged, moving an atom of O in MgTa₂O₆ by 2.8 Å, and another search could end elsewhere.", "The crystals have begun to react or mix, and the values include that. These atoms have lost at least half of their shortest bonds to their own crystal, and are bonded to the other: 1 O of MgTa₂O₆ (from Mg to Te).", "Alone, the slab of TeO₃ has rearranged, moving an atom of O by 1.7 Å. Its bare levels are that slab's, and the work is measured against it."]}, "run_times": ["structure search with the learned potential PET-MAD and D3 (144 atoms): 634 s on 16 vCPUs (AMD EPYC).", "r²SCAN+rVV10 potentials and edges of a bulk crystal in our DFT code, 2 runs (8 to 18 atoms): 7 s each on 16 vCPUs (AMD EPYC, Intel Xeon).", "HSE06 band edges of a bulk crystal in our DFT code, 2 runs (8 to 18 atoms): 11 to 15 s each on 16 vCPUs (AMD EPYC, Intel Xeon).", "r²SCAN+rVV10 relaxation of a slab in our DFT code, 3 runs (72 to 144 atoms): 47 to 383 s each on 16 vCPUs (AMD EPYC, Intel Xeon).", "r²SCAN+rVV10 single point of a slab in our DFT code, 3 runs (72 to 144 atoms): 35 to 162 s each on 16 vCPUs (AMD EPYC, Intel Xeon)."]}